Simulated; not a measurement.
{"formula": "Ba2Ca2P2Se", "space_group": "I4/mmm", "property": "Bader charges", "method": {"name": "r²SCAN+rVV10, with Bader's analysis of the density", "program": "our DFT code", "known_error": "In our tests on over 100 crystals, our DFT code's and VASP's mean charges of an element differed by 0.01 e in the median, and by about 0.3 e at most, in perchlorates, where our DFT code's match a calculation with all the electrons."}, "notes": ["A Bader charge is not an oxidation state: in a salt it's usually smaller, and in an alloy it also counts how the atoms share the space.", "Our own script averages the atoms' charges, and gives any maximum of the density on a bond between two like atoms of a non-metal or metalloid to those atoms."], "caution": "The crystal's structure or ground state is in some doubt; see the notes after the results.", "structure": {"cell": {"a": 5.207, "c": 16.902}, "sites": [["Ba", "4e", 0, 0, 0.1854], ["Ca", "4c", 0, 0.5, 0], ["P", "4e", 0, 0, 0.3754], ["Se", "2a", 0, 0, 0]], "relaxed_in": "r²SCAN+rVV10", "starting_structure": "a guess, made by putting other elements into a structure that a learned potential had relaxed, and scaling its cell"}, "values": {"mean_charges_e": {"Ba": 1.33, "Ca": 1.43, "P": -2.02, "Se": -1.48}, "mean_basin_volumes_Å3": {"Ba": 32.9, "Ca": 14.6, "P": 51.4, "Se": 31.2}}, "ground_state": {"method": "r²SCAN+rVV10", "program": "our DFT code", "energy_above_hull_meV_per_atom": 349, "magnetic_order": "none"}, "notes_on_the_results": {"notes": ["The remaining notes are on the crystal's structure and ground state.", "At its size, the gap in r²SCAN+rVV10 is typically 20 to 40% too narrow, by our tests, and can be under half the real one."]}, "run_times": {"this_property": ["Our DFT code, r²SCAN+rVV10 single point with Bader charges (7 atoms, 147 k-points): 13 s on 4 vCPUs (AMD EPYC)."]}}